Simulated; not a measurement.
{"property": "nucleation of a metal on a surface: a small cluster, flat against heaped", "metal": "In", "atoms": 6, "substrate": "bare monoclinic HfO₂(-111)", "series": ["In clusters on bare monoclinic HfO₂(-111), by the number of atoms", "Clusters of 6 atoms on bare monoclinic HfO₂(-111), by the metal", "Clusters of 6 In atoms, by the substrate"], "slab": "The slab was cut from the bulk crystal, with 3 trilayers, of which the lowest is held. Its back is bare and relaxed. Its cell has 108 atoms.", "method": "Plane-wave PAW DFT, with a dipole correction, a 2×2 k-mesh and 0.03 eV of Gaussian smearing, from which the energies are extrapolated to none. r²SCAN+rVV10 (cutoff 570 eV) chose the structures. PBEsol (510 eV) and rev-vdW-DF2 (510 eV) relaxed those again wherever they give a value, with no wider search. All are on r²SCAN+rVV10's lattice. HSE06+D3(BJ) (510 eV) gives single points on r²SCAN+rVV10's structures. In the DFT code each final energy had a search for lower electronic states with collinear spins, which doesn't try every magnetic order. There is no spin–orbit, zero-point or thermal term, and no vibrations were calculated. The free atom is in each method's lowest state, which needn't be the real atom's.", "search": "The learned potentials PET-MAD-S v1.6.0 and PET-OMat-S v1.0.0 (with D3) and a third one relaxed 490 random, grown and altered starts, and any that split or came within 4.3 Å of its periodic image was dropped. r²SCAN+rVV10 at 450 eV on a 1×1 k-mesh shifted off Γ began to relax 23 of their low structures, and went on with 8, of which 4 had the full settings. A potential also chose some of the relaxations' steps, but every structure here ends on DFT's own forces (at most 0.06 eV/Å, or 0.08 in the other relaxed methods).", "definitions": "A cluster is heaped if an atom sits on top of others, or stands over 1.2 Å above one and clearly further from the slab, so an upright one counts. Any other is called flat, and can be tilted, puckered or even three-dimensional. Either may be a saddle. One under which a bond of the slab has parted counts apart, as reacted. Reactions, alloying and defects weren't searched for. But for their difference, the energies are of the lower of flat and heaped, and a positive binding is a gain.", "known_errors": "This method missed our own marks against measurements. In r²SCAN+rVV10, dimers' binding on metals had a median error of 47% (0.09 eV; always guessing the measured median gives 34%), too strong in 6 of 14, with the right sign in 10 of 11 changes over 0.1 eV. Lone atoms' binding, nearly all on metals, had a median error of 26% (0.53 eV; always guessing the measured median gives 15%), too strong in 21 of 26, with the right sign in 48 of 62 changes over 0.1 eV. Whether the flat cluster of six is the lower gave the observed wetting in 50 of 59 pairs, and wrongly said 'wets' in 9 and 'does not wet' in 0, while guessing that metals alone are wetted gets 50. No nitride, silica or passivated face was among these. A search of twice the effort from another seed, on 25 random pairs of this sort, ended over 0.1 eV lower for 8 of 129 structures and as much higher for 1 (by at most 1.2 eV, or 11% of that one's binding against free atoms). It found 6 forms that the first hadn't, and missed 3. With a denser mesh (and a metal one layer thicker) or a wider sheet, the binding per atom of 12 clusters of four against free atoms moved by at most 0.09 eV (2%). Heaped less flat moved by at most 0.11 eV (10% of its mean size), but for one case whose new search missed the lowest heap, by 2.0 eV.", "doubts": ["Some of these results are doubtful; see the notes after them."], "note": "Its flat form's atoms differ in height by 0.9 Å, so that form isn't a level layer.", "energies_eV": {"heaped less flat, for the whole cluster (positive if flat is lower)": {"r²SCAN+rVV10": 0.24, "PBEsol": 0.12, "rev-vdW-DF2": 0.21, "HSE06+D3(BJ)": 0.16}, "binding per atom, against lone adatoms": {"r²SCAN+rVV10": 0.59, "PBEsol": 0.67, "rev-vdW-DF2": 0.6, "HSE06+D3(BJ)": 0.69}, "binding of the last atom, against a lone adatom": {"r²SCAN+rVV10": 0.84, "PBEsol": 0.89, "rev-vdW-DF2": 0.85}, "binding per atom, against free atoms": {"r²SCAN+rVV10": 2.13, "PBEsol": 2.08, "rev-vdW-DF2": 1.92, "HSE06+D3(BJ)": 2.13}, "binding against two clusters, of 4 and 2 atoms": {"r²SCAN+rVV10": 1.29, "PBEsol": 1.25, "rev-vdW-DF2": 1.09, "HSE06+D3(BJ)": 1.36}, "binding against two clusters, of 3 and 3 atoms": {"r²SCAN+rVV10": 1.12, "PBEsol": 1.25, "rev-vdW-DF2": 1.25}}, "agreement_on_the_sign": {"heaped less flat, for the whole cluster (positive if flat is lower)": "all 4 methods agree", "binding per atom, against lone adatoms": "all 4 methods agree"}, "structures_in_r²SCAN+rVV10": {"surface_cell_ang": [[11.87, 0.0], [-4.94, 11.03]], "flat": {"shape": "three-dimensional", "raised_atoms": 0, "distances_between_neighbours_ang": [2.87, 2.95, 3.12, 3.17, 3.23, 3.3, 3.41, 3.48], "each_atom's_nearest_in_the_slab_ang": ["O 2.39", "O 2.44", "O 2.65, O 2.77", "O 2.38", "O 2.31", "O 2.41"], "heights_over_the_clean_slab's_highest_atom_but_H_ang": [1.4, 1.91, 1.48, 2.29, 1.85, 1.47], "largest_move_of_a_slab_atom_but_H_ang": 0.35, "bader_charge_e": 0.81, "atoms'_Hirshfeld_moments_muB": [0.0, 0.0, 0.0, 0.0, 0.0, 0.0], "moment_of_the_cell_muB": 0.0, "highest_filled_and_lowest_empty_level_on_the_mesh_from_the_vacuum_eV": [-4.21, -3.21], "binding_within_the_cluster_lifted_off_and_frozen_eV": 7.81, "binding_of_that_frozen_cluster_to_the_slab_eV": 4.98, "distance_to_its_periodic_image_ang": 5.4, "atoms_from_its_middle_ang": ["In -0.58 -1.06 -0.33", "In 0.02 2.01 0.18", "In 3.40 1.99 -0.25", "In 2.17 -0.46 0.56", "In -2.01 -3.92 0.12", "In -3.01 1.43 -0.27"], "nearest_slab_atoms_ang": ["O -3.41 -3.87 -1.71", "O 2.88 -0.16 -1.70", "O 0.27 -1.29 -2.55", "O -2.82 3.34 -1.72", "O 0.10 2.64 -2.18", "O 2.48 2.32 -2.84", "O -0.57 -4.83 -2.13", "O -2.96 0.99 -3.06", "Hf -1.80 -0.81 -3.09", "Hf 4.49 2.87 -3.09", "Hf 1.22 0.69 -2.61", "O -5.44 2.48 -2.38", "Hf -4.96 0.40 -2.86"]}, "heaped": {"shape": "three-dimensional", "raised_atoms": 1, "distances_between_neighbours_ang": [2.92, 2.99, 3.01, 3.01, 3.02, 3.08, 3.11, 3.25], "each_atom's_nearest_in_the_slab_ang": ["O 2.58", "O 2.27", "O 2.19", "O 2.26", "O 4.60", "O 2.56"], "heights_over_the_clean_slab's_highest_atom_but_H_ang": [1.45, 1.74, 2.17, 2.0, 3.5, 1.95], "largest_move_of_a_slab_atom_but_H_ang": 0.4, "bader_charge_e": 0.65, "atoms'_Hirshfeld_moments_muB": [0.0, 0.0, 0.0, 0.0, 0.0, 0.0], "moment_of_the_cell_muB": 0.0, "highest_filled_and_lowest_empty_level_on_the_mesh_from_the_vacuum_eV": [-4.37, -3.27], "binding_within_the_cluster_lifted_off_and_frozen_eV": 8.06, "binding_of_that_frozen_cluster_to_the_slab_eV": 4.49, "distance_to_its_periodic_image_ang": 4.5, "atoms_from_its_middle_ang": ["In -0.91 2.87 -0.68", "In -2.44 0.32 -0.39", "In 1.53 -4.46 0.03", "In 2.09 2.25 -0.14", "In -0.04 0.74 1.36", "In -0.23 -1.73 -0.18"], "nearest_slab_atoms_ang": ["O 1.86 -4.19 -2.12", "O 2.53 3.25 -2.12", "O -3.74 -0.39 -2.12", "O -0.90 -1.39 -2.62", "O -0.03 2.19 -3.01", "Hf -2.12 2.67 -3.46", "Hf 0.91 4.17 -3.00", "Hf 0.26 -3.25 -3.01", "O 1.58 -1.60 -3.04"]}}, "states_in_HSE06+D3(BJ)": {"flat": {"moment_of_the_cell_muB": 0.0, "highest_filled_and_lowest_empty_level_on_the_mesh_from_the_vacuum_eV": [-4.21, -2.94]}, "heaped": {"moment_of_the_cell_muB": 0.0, "highest_filled_and_lowest_empty_level_on_the_mesh_from_the_vacuum_eV": [-4.41, -2.99]}, "clean slab": {"band_edges_from_the_vacuum_on_a_2x2_mesh_through_Gamma_eV": [-7.52, -1.91]}, "D3's_part_of_heaped_less_flat_which_can_jump_with_coordination_eV": 0.26}, "lone_adatom": {"binding_against_the_free_atom_eV": {"r²SCAN+rVV10": 1.54, "PBEsol": 1.42, "rev-vdW-DF2": 1.32, "HSE06+D3(BJ)": 1.44}, "in_r²SCAN+rVV10": {"each_atom's_nearest_in_the_slab_ang": ["O 2.35, O 2.56"], "heights_over_the_clean_slab's_highest_atom_but_H_ang": [1.18], "largest_move_of_a_slab_atom_but_H_ang": 0.23, "bader_charge_e": 0.27, "atoms'_Hirshfeld_moments_muB": [0.4], "moment_of_the_cell_muB": 1.0, "highest_filled_and_lowest_empty_level_on_the_mesh_from_the_vacuum_eV": [-3.92, -2.81]}}, "free_atom's_unpaired_electrons": {"r²SCAN+rVV10": 1.0, "PBEsol": 1.0, "rev-vdW-DF2": 1.0, "HSE06+D3(BJ)": 1.0}, "clean_slab_in_r²SCAN+rVV10": {"band_edges_from_the_vacuum_on_a_2x2_mesh_through_Gamma_eV": [-6.84, -2.35]}, "other_runs": "Those of the lone adatom, the clean slab and the other references are in this pair's record of two atoms, and each smaller cluster's in its own.", "notes_on_the_results": {"doubts": ["With 5 and 6 In a learned potential gave a lower structure that came too near its periodic image, such as an endless chain, so a larger cell may hold a lower and longer shape.", "The program questioned the state or energy of the flat cluster in HSE06+D3(BJ) (dispersion_reference_change)."]}, "run_times": ["relaxations with a learned potential, and not DFT, 5 runs (114 atoms): 1 to 28 s each on one shared H100.", "search for a cluster's structures on the learned potential PET-MAD-S v1.6.0 (114 atoms): 573 s on 8 vCPUs (Intel Xeon).", "search for a cluster's structures on the learned potential PET-OMat-S v1.0.0 (114 atoms): 510 s on 8 vCPUs (Intel Xeon).", "r²SCAN+rVV10 points of a first look at a cluster, in the DFT code, 8 runs (114 atoms): 300 to 501 s each on 8 vCPUs (AMD EPYC, AMD EPYC 9755, Intel Xeon).", "r²SCAN+rVV10 points of a first look at a cluster (first steps chosen on PET-MAD-S v1.6.0, corrected to them), in the DFT code, 9 runs (114 atoms): 204 to 1,778 s each on 8 vCPUs (AMD EPYC, Intel Xeon).", "r²SCAN+rVV10 points of a first look at a cluster (first steps chosen on PET-OMat-S v1.0.0, corrected to them), in the DFT code, 6 runs (114 atoms): 244 to 1,048 s each on 8 vCPUs (AMD EPYC, AMD EPYC 9755, Intel Xeon).", "r²SCAN+rVV10 points that relax a cluster, in the DFT code, 4 runs (114 atoms): 57 to 269 s each on 8 vCPUs (AMD EPYC, Intel Xeon).", "r²SCAN+rVV10 points that relax a cluster (first steps chosen on PET-OMat-S v1.0.0, corrected to them), in the DFT code (114 atoms): 477 s on 8 vCPUs (Intel Xeon).", "r²SCAN+rVV10 points that relax a cluster (first steps chosen on PET-MAD-S v1.6.0, corrected to them), in the DFT code, 3 runs (114 atoms): 212 to 636 s each on 8 vCPUs (AMD EPYC, Intel Xeon).", "r²SCAN+rVV10 points that relax a cluster, with the search for lower states, in the DFT code, 3 runs (114 atoms): 758 to 2,157 s each on 16 vCPUs (AMD EPYC, AMD EPYC 9755, Intel Xeon).", "r²SCAN+rVV10 points that relax a cluster, with the search for lower states (first steps chosen on PET-MAD-S v1.6.0, corrected to them), in the DFT code (114 atoms): 836 s on 16 vCPUs (AMD EPYC).", "PBEsol points that relax a cluster, with the search for lower states, in the DFT code, 2 runs (114 atoms): 482 to 692 s each on 16 vCPUs (AMD EPYC, AMD EPYC 9755).", "rev-vdW-DF2 points that relax a cluster, with the search for lower states, in the DFT code, 2 runs (114 atoms): 425 to 934 s each on 16 vCPUs (AMD EPYC, Intel Xeon).", "HSE06+D3(BJ) single point, with no result as it ran out of memory, 2 runs: 1,913 to 2,456 s each on 32 vCPUs (Intel Xeon).", "HSE06+D3(BJ) single point of a cluster on its slab, with the search for lower states, in the DFT code, 2 runs (114 atoms): 3,213 to 5,253 s each on 60 vCPUs (Intel Xeon).", "r²SCAN+rVV10 single points of a cluster lifted off its slab, with the search for lower states, in the DFT code, 2 runs (6 atoms): 795 to 997 s each on 8 vCPUs (Intel Xeon)."]}